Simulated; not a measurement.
{"formula": "BaTe3O8", "space_group": "C2/c", "property": "infrared spectrum", "method": {"name": "r²SCAN, from the harmonic vibrations at Γ and the Born charges", "program": "dft", "known_error": "In our tests of r²SCAN on 200 measured infrared and Raman lines of 41 crystals, half of the frequencies were within 1.6% and nine in ten within 7%, soft ones worst, but no intensity was compared with a measurement."}, "notes": ["By symmetry, the optical modes are 16Ag + 17Bg, seen in Raman spectra alone; and 18Au + 18Bu, seen in infrared spectra alone.", "Only a few kinds of bond are examined in naming a mode's motion, so it may also stretch others.", "The lines are at their harmonic, transverse frequencies. Stability away from Γ wasn't calculated. Intensities are areas, averaged over directions and for a mole of the formula as it's written. A relative one has the largest as 100, and is null where symmetry forbids the line. Brackets give the direction of the field that is absorbed. Only the main shares of the kinetic energy are given.", "The values leave out spin–orbit coupling.", "The remaining notes are on the crystal's structure and ground state.", "The gap in r²SCAN is typically 20 to 30% too narrow, by our tests."], "caution": "The crystal's structure or ground state is in some doubt; see the notes after the results.", "values": {"infrared_active_lines": 36, "strongest_line_cm-1": 278, "its_intensity_km_per_mol": 1237, "total_intensity_km_per_mol": 9679, "highest_polar_longitudinal_frequency_cm-1": 779, "lines": [{"frequency_cm-1": 63, "symmetry": "Au (∥ b)", "relative_intensity": 0, "raman_active": false, "kinetic_energy": "Te 77%, O 23%"}, {"frequency_cm-1": 66, "symmetry": "Ag", "relative_intensity": null, "raman_active": true, "kinetic_energy": "Te 49%, O 29%, Ba 22%"}, {"frequency_cm-1": 69, "symmetry": "Bu (⊥ b)", "relative_intensity": 2, "raman_active": false, "kinetic_energy": "Ba 58%, Te 30%"}, {"frequency_cm-1": 78, "symmetry": "Bu (⊥ b)", "relative_intensity": 5, "raman_active": false, "kinetic_energy": "Te 71%, Ba 16%"}, {"frequency_cm-1": 79, "symmetry": "Bg", "relative_intensity": null, "raman_active": true, "kinetic_energy": "Ba 60%, Te 24%, O 16%"}, {"frequency_cm-1": 87, "symmetry": "Au (∥ b)", "relative_intensity": 0, "raman_active": false, "kinetic_energy": "Te 72%, Ba 20%"}, {"frequency_cm-1": 102, "symmetry": "Bg", "relative_intensity": null, "raman_active": true, "kinetic_energy": "Ba 80%"}, {"frequency_cm-1": 109, "symmetry": "Ag", "relative_intensity": null, "raman_active": true, "kinetic_energy": "O 59%, Te 27%"}, {"frequency_cm-1": 116, "symmetry": "Bg", "relative_intensity": null, "raman_active": true, "kinetic_energy": "Ba 41%, Te 37%, O 22%"}, {"frequency_cm-1": 122, "symmetry": "Au (∥ b)", "relative_intensity": 7, "raman_active": false, "kinetic_energy": "Te 62%, O 37%"}, {"frequency_cm-1": 128, "symmetry": "Bu (⊥ b)", "relative_intensity": 16, "raman_active": false, "kinetic_energy": "Ba 49%, Te 31%, O 20%"}, {"frequency_cm-1": 133, "symmetry": "Ag", "relative_intensity": null, "raman_active": true, "kinetic_energy": "Ba 62%, Te 24%"}, {"frequency_cm-1": 144, "symmetry": "Bu (⊥ b)", "relative_intensity": 0, "raman_active": false, "kinetic_energy": "Te 56%, O 27%, Ba 17%"}, {"frequency_cm-1": 145, "symmetry": "Au (∥ b)", "relative_intensity": 14, "raman_active": false, "kinetic_energy": "Ba 51%, Te 39%"}, {"frequency_cm-1": 168, "symmetry": "Bg", "relative_intensity": null, "raman_active": true, "kinetic_energy": "Te 77%"}, {"frequency_cm-1": 170, "symmetry": "Bu (⊥ b)", "relative_intensity": 56, "raman_active": false, "kinetic_energy": "O 50%, Te 45%"}, {"frequency_cm-1": 176, "symmetry": "Au (∥ b)", "relative_intensity": 0, "raman_active": false, "kinetic_energy": "O 52%, Te 46%"}, {"frequency_cm-1": 188, "symmetry": "Au (∥ b)", "relative_intensity": 0, "raman_active": false, "kinetic_energy": "Te 65%, O 32%"}, {"frequency_cm-1": 192, "symmetry": "Ag", "relative_intensity": null, "raman_active": true, "kinetic_energy": "Te 55%, O 44%"}, {"frequency_cm-1": 198, "symmetry": "Bg", "relative_intensity": null, "raman_active": true, "kinetic_energy": "O 74%, Te 24%"}, {"frequency_cm-1": 203, "symmetry": "Ag", "relative_intensity": null, "raman_active": true, "kinetic_energy": "O 63%, Te 37%"}, {"frequency_cm-1": 209, "symmetry": "Bu (⊥ b)", "relative_intensity": 25, "raman_active": false, "kinetic_energy": "O 50%, Te 43%"}, {"frequency_cm-1": 217, "symmetry": "Bg", "relative_intensity": null, "raman_active": true, "kinetic_energy": "O 80%, Te 17%"}, {"frequency_cm-1": 224, "symmetry": "Bu (⊥ b)", "relative_intensity": 7, "raman_active": false, "kinetic_energy": "O 66%, Te 33%"}, {"frequency_cm-1": 232, "symmetry": "Ag", "relative_intensity": null, "raman_active": true, "kinetic_energy": "Te 78%, O 21%"}, {"frequency_cm-1": 238, "symmetry": "Au (∥ b)", "relative_intensity": 6, "raman_active": false, "kinetic_energy": "O 77%, Te 23%"}, {"frequency_cm-1": 239, "symmetry": "Bg", "relative_intensity": null, "raman_active": true, "kinetic_energy": "Te 62%, O 36%"}, {"frequency_cm-1": 261, "symmetry": "Bg", "relative_intensity": null, "raman_active": true, "kinetic_energy": "O 85%, Te 15%"}, {"frequency_cm-1": 261, "symmetry": "Ag", "relative_intensity": null, "raman_active": true, "kinetic_energy": "O 95%"}, {"frequency_cm-1": 267, "symmetry": "Au (∥ b)", "relative_intensity": 1, "raman_active": false, "kinetic_energy": "O 67%, Te 33%"}, {"frequency_cm-1": 278, "symmetry": "Bu (⊥ b)", "relative_intensity": 100, "raman_active": false, "kinetic_energy": "O 61%, Te 39%"}, {"frequency_cm-1": 282, "symmetry": "Bu (⊥ b)", "relative_intensity": 22, "raman_active": false, "kinetic_energy": "O 94%"}, {"frequency_cm-1": 295, "symmetry": "Au (∥ b)", "relative_intensity": 0, "raman_active": false, "kinetic_energy": "O 82%, Te 16%"}, {"frequency_cm-1": 295, "symmetry": "Ag", "relative_intensity": null, "raman_active": true, "kinetic_energy": "O 95%"}, {"frequency_cm-1": 295, "symmetry": "Bg", "relative_intensity": null, "raman_active": true, "kinetic_energy": "O 94%"}, {"frequency_cm-1": 304, "symmetry": "Bu (⊥ b)", "relative_intensity": 60, "raman_active": false, "kinetic_energy": "O 61%, Te 36%"}, {"frequency_cm-1": 331, "symmetry": "Bg", "relative_intensity": null, "raman_active": true, "kinetic_energy": "O 93%"}, {"frequency_cm-1": 343, "symmetry": "Bu (⊥ b)", "relative_intensity": 72, "raman_active": false, "kinetic_energy": "O 77%, Te 22%"}, {"frequency_cm-1": 345, "symmetry": "Au (∥ b)", "relative_intensity": 7, "raman_active": false, "kinetic_energy": "O 88%"}, {"frequency_cm-1": 372, "symmetry": "Au (∥ b)", "relative_intensity": 0, "raman_active": false, "kinetic_energy": "O 78%, Te 22%"}, {"frequency_cm-1": 373, "symmetry": "Ag", "relative_intensity": null, "raman_active": true, "kinetic_energy": "O 97%"}, {"frequency_cm-1": 402, "symmetry": "Bu (⊥ b)", "relative_intensity": 41, "raman_active": false, "kinetic_energy": "O 88%", "motion": "stretches Te–O"}, {"frequency_cm-1": 421, "symmetry": "Bg", "relative_intensity": null, "raman_active": true, "kinetic_energy": "O 99%"}, {"frequency_cm-1": 424, "symmetry": "Au (∥ b)", "relative_intensity": 0, "raman_active": false, "kinetic_energy": "O 98%"}, {"frequency_cm-1": 429, "symmetry": "Ag", "relative_intensity": null, "raman_active": true, "kinetic_energy": "O 99%"}, {"frequency_cm-1": 432, "symmetry": "Bu (⊥ b)", "relative_intensity": 11, "raman_active": false, "kinetic_energy": "O 96%"}, {"frequency_cm-1": 444, "symmetry": "Au (∥ b)", "relative_intensity": 3, "raman_active": false, "kinetic_energy": "O 84%, Te 16%"}, {"frequency_cm-1": 455, "symmetry": "Bg", "relative_intensity": null, "raman_active": true, "kinetic_energy": "O 94%"}, {"frequency_cm-1": 457, "symmetry": "Ag", "relative_intensity": null, "raman_active": true, "kinetic_energy": "O 95%"}, {"frequency_cm-1": 485, "symmetry": "Bu (⊥ b)", "relative_intensity": 26, "raman_active": false, "kinetic_energy": "O 84%, Te 16%", "motion": "stretches Te–O"}, {"frequency_cm-1": 501, "symmetry": "Au (∥ b)", "relative_intensity": 11, "raman_active": false, "kinetic_energy": "O 86%", "motion": "stretches Te–O"}, {"frequency_cm-1": 520, "symmetry": "Ag", "relative_intensity": null, "raman_active": true, "kinetic_energy": "O 98%", "motion": "stretches Te–O"}, {"frequency_cm-1": 540, "symmetry": "Bg", "relative_intensity": null, "raman_active": true, "kinetic_energy": "O 97%", "motion": "stretches Te–O"}, {"frequency_cm-1": 584, "symmetry": "Ag", "relative_intensity": null, "raman_active": true, "kinetic_energy": "O 98%", "motion": "stretches Te–O"}, {"frequency_cm-1": 587, "symmetry": "Bu (⊥ b)", "relative_intensity": 52, "raman_active": false, "kinetic_energy": "O 94%", "motion": "stretches Te–O"}, {"frequency_cm-1": 595, "symmetry": "Au (∥ b)", "relative_intensity": 57, "raman_active": false, "kinetic_energy": "O 91%", "motion": "stretches Te–O"}, {"frequency_cm-1": 606, "symmetry": "Bg", "relative_intensity": null, "raman_active": true, "kinetic_energy": "O 98%", "motion": "stretches Te–O"}, {"frequency_cm-1": 611, "symmetry": "Bu (⊥ b)", "relative_intensity": 70, "raman_active": false, "kinetic_energy": "O 92%", "motion": "stretches Te–O"}, {"frequency_cm-1": 615, "symmetry": "Au (∥ b)", "relative_intensity": 33, "raman_active": false, "kinetic_energy": "O 94%", "motion": "stretches Te–O"}, {"frequency_cm-1": 624, "symmetry": "Ag", "relative_intensity": null, "raman_active": true, "kinetic_energy": "O 99%", "motion": "stretches Te–O"}, {"frequency_cm-1": 655, "symmetry": "Bg", "relative_intensity": null, "raman_active": true, "kinetic_energy": "O 97%", "motion": "stretches Te–O"}, {"frequency_cm-1": 686, "symmetry": "Ag", "relative_intensity": null, "raman_active": true, "kinetic_energy": "O 96%", "motion": "stretches Te–O"}, {"frequency_cm-1": 686, "symmetry": "Bg", "relative_intensity": null, "raman_active": true, "kinetic_energy": "O 96%", "motion": "stretches Te–O"}, {"frequency_cm-1": 701, "symmetry": "Bu (⊥ b)", "relative_intensity": 41, "raman_active": false, "kinetic_energy": "O 88%", "motion": "stretches Te–O"}, {"frequency_cm-1": 703, "symmetry": "Au (∥ b)", "relative_intensity": 3, "raman_active": false, "kinetic_energy": "O 90%", "motion": "stretches Te–O"}, {"frequency_cm-1": 737, "symmetry": "Bu (⊥ b)", "relative_intensity": 13, "raman_active": false, "kinetic_energy": "O 87%", "motion": "stretches Te–O"}, {"frequency_cm-1": 743, "symmetry": "Bg", "relative_intensity": null, "raman_active": true, "kinetic_energy": "O 98%", "motion": "stretches Te–O"}, {"frequency_cm-1": 745, "symmetry": "Ag", "relative_intensity": null, "raman_active": true, "kinetic_energy": "O 98%", "motion": "stretches Te–O"}, {"frequency_cm-1": 758, "symmetry": "Au (∥ b)", "relative_intensity": 19, "raman_active": false, "kinetic_energy": "O 85%", "motion": "stretches Te–O"}]}, "structure": {"cell": {"a": 13.281, "b": 6.338, "c": 10.014, "beta": 115.09}, "sites": [["Ba", "4e", 0, 0.4436, 0.25], ["Te", "4a", 0, 0, 0], ["Te", "8f", 0.2076, 0.0958, 0.8578], ["O", "8f", 0.0853, 0.1919, 0.6641], ["O", "8f", 0.0863, 0.2267, 0.1018], ["O", "8f", 0.1039, 0.0648, 0.406], ["O", "8f", 0.1943, 0.3813, 0.907]], "relaxed_in": "r²SCAN", "starting_structure": "a guess, made by putting other elements into another crystal's structure, and relaxing or resizing it with learned potentials"}, "ground_state": {"method": "r²SCAN", "program": "dft", "energy_above_hull_meV_per_atom": 17, "magnetic_order": "none"}, "notes_on_the_results": {"notes": ["The Born charges, as means over directions and each element's atoms, are 2.84 for Ba, 4.56 for Te and −2.07 for O. A line's dipole needn't follow from the mean Born charges, since their principal values run from 2.38 to 3.48 for Ba, from 2.20 to 7.23 for Te and from −3.95 to −1.01 for O.", "The remaining notes are on the crystal's structure and ground state.", "Another structure of this formula, one built by analogy in space group P4_2/m, lies 7 meV per atom below the crystal."]}, "run_times": {"this_property": ["r²SCAN DFPT Γ-point phonons, permittivity and Born charges with their ground state (24 atoms, 30 k-points, further k-points of its own for the field's response): 4.2 min on 16 vCPUs (Intel Xeon)."]}}